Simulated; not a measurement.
{"material": "amorphous Si₇₉Al₂₁ oxynitride with 33% N", "family": "silicate, aluminate and oxynitride glasses", "design": {"Al": 21, "Mg": 0, "Sr": 0, "La": 0, "Y": 0, "Sc": 0, "Ta": 0, "Ti": 0, "nitrogen": 33}, "nominal_atomic_percent": {"Si": 30.08, "Al": 8.0, "O": 41.49, "N": 20.44}, "method": "One small cell of this glass, which a learned potential quenched from the melt. r²SCAN in the DFT code relaxed the atoms without spin, in a cell whose volume the potential had set, and HSE06 was run on the result. A gap lies between a cell's highest filled and lowest empty levels at Γ, so tail and defect states count. The formation energy is from the elements' crystals and O₂ and N₂ molecules, with no correction. The quench is many orders of magnitude faster than any real melt's, and the glass has no hydrogen or pores, so a deposited film may be denser or lighter. This composition may crystallise, unmix or lose nitrogen when it is really melted.", "check_against_measurements": "None of these values has been checked against measurements.", "atoms_in_the_cell": {"Al": 7, "N": 17, "O": 33, "Si": 24}, "shows_crystalline_order": false, "formation_energy_ev_per_atom": -2.192, "r2scan_gap_ev": 3.725, "hse06_gap_ev": 4.647, "relaxation": {"converged": true, "steps": 6, "energy_change_ev": -0.096, "largest_force_left_ev_per_angstrom": 0.035}, "structure_from_the_learned_potential": {"cubic_cell_side_angstrom": 10.064, "positions_angstrom": {"Al": [[10.023, 0.959, 4.041], [9.77, 5.834, 0.637], [5.406, 0.96, 7.781], [7.498, 1.694, 5.885], [3.369, 2.63, 8.031], [2.503, 5.593, 7.901], [4.125, 0.171, 0.266]], "N": [[2.822, 7.264, 0.992], [4.545, 2.176, 6.77], [3.446, 1.262, 4.199], [6.771, 5.597, 3.671], [4.57, 7.283, 2.698], [9.785, 0.062, 8.06], [9.455, 4.839, 4.092], [6.136, 0.663, 5.204], [6.336, 5.46, 8.062], [8.69, 7.561, 4.226], [2.943, 7.419, 8.241], [2.29, 4.019, 3.74], [8.97, 6.912, 1.895], [4.985, 3.204, 4.261], [5.318, 8.803, 0.426], [1.557, 2.261, 7.647], [5.098, 9.252, 7.294]], "O": [[0.567, 7.8, 9.495], [8.228, 7.673, 8.548], [8.796, 5.359, 9.34], [0.355, 2.363, 3.13], [9.509, 3.765, 6.788], [2.431, 9.091, 3.135], [7.418, 9.145, 2.194], [7.411, 3.515, 5.242], [9.305, 2.521, 9.018], [4.019, 2.831, 1.837], [7.657, 8.798, 6.343], [6.764, 3.18, 2.394], [3.223, 8.686, 5.515], [9.03, 1.32, 5.363], [2.529, 9.629, 0.052], [0.452, 4.613, 1.628], [1.23, 0.351, 5.352], [8.328, 6.015, 6.404], [4.277, 1.425, 9.135], [7.797, 0.287, 9.938], [2.053, 6.61, 3.737], [5.697, 1.047, 1.217], [4.31, 5.74, 4.787], [2.384, 9.85, 7.536], [9.809, 9.684, 2.962], [5.81, 7.883, 4.96], [7.249, 1.414, 7.695], [10.064, 7.863, 6.755], [5.11, 5.916, 0.358], [5.793, 3.48, 10.013], [2.199, 5.376, 6.197], [3.797, 4.39, 8.541], [1.123, 4.722, 8.671]], "Si": [[2.708, 5.425, 4.688], [2.846, 7.568, 2.694], [4.624, 7.315, 0.985], [1.117, 0.691, 7.126], [8.472, 6.1, 3.344], [2.222, 8.087, 9.696], [7.806, 6.079, 8.31], [5.407, 6.656, 4.017], [6.671, 9.734, 0.911], [0.354, 3.395, 8.113], [4.792, 1.753, 5.204], [3.478, 8.684, 7.167], [6.437, 3.913, 3.841], [3.517, 2.853, 3.422], [8.695, 7.648, 5.874], [5.32, 4.852, 9.19], [9.677, 8.405, 8.267], [0.629, 3.946, 3.098], [2.633, 9.867, 4.549], [6.111, 9.14, 5.909], [8.822, 8.454, 2.739], [8.56, 1.099, 8.73], [5.59, 2.711, 1.339], [8.756, 4.524, 5.626]]}}, "structure_relaxed_by_dft": {"cubic_cell_side_angstrom": 10.064, "positions_angstrom": {"Al": [[10.02, 0.943, 4.066], [9.732, 5.768, 0.675], [5.403, 0.972, 7.782], [7.52, 1.69, 5.887], [3.361, 2.623, 8.023], [2.508, 5.598, 7.88], [4.115, 0.157, 0.251]], "N": [[2.819, 7.283, 0.988], [4.556, 2.194, 6.777], [3.463, 1.271, 4.214], [6.778, 5.598, 3.671], [4.579, 7.28, 2.689], [9.777, 0.063, 8.047], [9.463, 4.837, 4.091], [6.155, 0.683, 5.205], [6.321, 5.451, 8.073], [8.65, 7.574, 4.231], [2.946, 7.419, 8.235], [2.295, 4.028, 3.741], [8.987, 6.889, 1.913], [4.976, 3.223, 4.278], [5.307, 8.796, 0.408], [1.551, 2.262, 7.606], [5.1, 9.267, 7.284]], "O": [[0.572, 7.843, 9.473], [8.225, 7.667, 8.562], [8.781, 5.339, 9.366], [0.359, 2.351, 3.161], [9.497, 3.765, 6.78], [2.447, 9.118, 3.117], [7.415, 9.113, 2.164], [7.431, 3.5, 5.219], [9.31, 2.524, 9.006], [4.017, 2.825, 1.85], [7.665, 8.817, 6.352], [6.744, 3.193, 2.4], [3.258, 8.697, 5.507], [9.063, 1.304, 5.416], [2.513, 9.65, 0.032], [0.456, 4.565, 1.635], [1.242, 0.328, 5.333], [8.331, 6.015, 6.405], [4.273, 1.419, 9.135], [7.782, 0.306, 9.933], [2.069, 6.634, 3.743], [5.685, 1.035, 1.23], [4.318, 5.759, 4.802], [2.392, 9.857, 7.528], [9.791, 9.677, 2.963], [5.836, 7.894, 4.947], [7.261, 1.412, 7.692], [10.045, 7.861, 6.747], [5.096, 5.906, 0.359], [5.793, 3.468, 10.017], [2.192, 5.38, 6.183], [3.783, 4.389, 8.548], [1.134, 4.707, 8.648]], "Si": [[2.722, 5.44, 4.679], [2.863, 7.583, 2.695], [4.61, 7.301, 0.975], [1.122, 0.682, 7.111], [8.479, 6.099, 3.37], [2.219, 8.108, 9.683], [7.779, 6.076, 8.353], [5.412, 6.663, 4.016], [6.655, 9.729, 0.902], [0.359, 3.386, 8.095], [4.807, 1.77, 5.214], [3.486, 8.692, 7.164], [6.429, 3.918, 3.853], [3.519, 2.856, 3.435], [8.674, 7.648, 5.875], [5.305, 4.836, 9.201], [9.663, 8.408, 8.256], [0.636, 3.929, 3.113], [2.654, 9.868, 4.542], [6.119, 9.156, 5.902], [8.809, 8.443, 2.742], [8.564, 1.103, 8.725], [5.583, 2.701, 1.348], [8.755, 4.536, 5.623]]}}, "run_times": ["a learned potential's quench at 7 K/ps in LAMMPS, 4 melts to a run, 4 runs (399 to 402 atoms): 4,641 to 5,487 s each on 4 vCPUs (AMD EPYC).", "a learned potential's quench of 6 small cells in LAMMPS (79 atoms): 272 s on 4 vCPUs (AMD EPYC).", "r²SCAN relaxation, 6 runs (79 to 81 atoms): 16 to 166 s each on 16 vCPUs (AMD EPYC, Intel Xeon).", "r²SCAN single point, 6 runs (79 to 81 atoms): 7 to 12 s each on 16 vCPUs (AMD EPYC, Intel Xeon).", "HSE06 single point, 6 runs (79 to 81 atoms): 13 to 90 s each on 16 vCPUs (AMD EPYC, Intel Xeon)."]}